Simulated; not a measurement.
{"material": "I-42d ZnSnAs₂(100) on P2₁/c TlAsS₂(001)", "family": "junctions of semiconductors and insulators", "design": {"substrate": "TlAsS2", "film": "ZnSnAs2", "fit": 1}, "method": "One abrupt interface between two stoichiometric slabs in vacuum, at 0 K, with the film strained to the substrate. Indices are on the axes of each space group's standard setting. Each crystal was relaxed beforehand in r²SCAN+rVV10 in VASP. The learned potential PET-MAD ranked its faces and endings, and with D3 chose the arrangement, and but for magnetic metals and some other magnets set the film's thinning and inner displacements and each slab's far face, which DFT holds as they are. r²SCAN+rVV10 in our DFT code (PAW, 480 eV, dipole correction) relaxed up to 6 Å on each side of the interface, and the same atoms of each slab alone, for up to three pairs of endings. The values are those of the pair with the highest work of separation less the cost of its two cuts, which is the potential's less what the bare slabs gain in DFT. Band edges are those of the unstrained bulk crystals in HSE06, plus any spin–orbit shift from r²SCAN in VASP, lined up by the atoms' potentials in each slab's middle, and followed to the interface along any field there.", "check_against_measurements": {"summary": "The valence offsets were compared with published measurements on 103 pairs, whatever face was measured, and the conduction offsets on 40, many of them derived from measured gaps. They were 0.91 and 0.93 eV off (root mean square). Half of the valence offsets were within 0.38 eV, but 19 missed by over 1 eV, and the worst by 3.9 eV. Sorted afterwards, those with a face that is said to be made neutral by a partly filled plane, or with a warning of a field, did no better than predicting no change, and those with a gap of over 6 eV were about 1.2 eV off. The work and the dipole are unchecked. About a fifth of the library was added after this comparison: most of its magnets, ordered alloys and semimetals, every crystal of over 24 atoms, and those with Pr, Nd or a noble gas.", "properties": {"valence offset": {"bar": "missed, with a mean error in a change of 0.92 eV, against a bar of 0.35 and 1.76 for predicting no change", "least_change_taken_as_resolved": "0.95 eV"}, "conduction offset": {"bar": "missed, with a mean error in a change of 0.70 eV, against a bar of 0.35 and 1.42 for predicting no change", "least_change_taken_as_resolved": "0.95 eV"}}}, "warnings": ["Only those faces of TlAsS₂ that have small cells were tried, so it may have one of lower energy.", "Nothing tests how far the two crystals would react in time, or whether this interface could be grown. Other faces, endings or oxygen contents can give very different values."], "caution": "Some of these results are doubtful; see the notes after them.", "substrate": {"formula": "TlAsS2", "space_group": "P2_1/c", "lattice_lengths_A": [6.108, 11.357, 12.302], "face": "(001)", "cells_in_the_ending": 1, "outer_planes_before_relaxing": "Tl, TlS at 0.7 Å, AsS at 1.1 Å, S₂ at 1.5 Å", "on_the_relaxed_bare_face": "each element's outermost atom lies at a depth of 0.0 Å for Tl, 0.7 Å for S and 0.9 Å for As", "hse06_gap_eV": 2.16, "r2scan_rvv10_gap_without_spin_orbit_coupling_eV": 1.78, "spin_orbit_coupling_included": true, "bare_ionisation_energy_eV": 5.24, "bare_electron_affinity_eV": 3.09}, "film": {"formula": "ZnSnAs2", "space_group": "I-42d", "lattice_lengths_A": [5.851, 5.851, 11.709], "face": "(100)", "cells_in_the_ending": 1, "outer_planes_before_relaxing": "ZnSn, As₄ at 1.5 Å, Zn₂Sn₂ at 2.9 Å (the cut goes through a plane of Zn₂Sn₂, and leaves it partly filled, with ZnSn)", "on_the_relaxed_bare_face": "each element's outermost atom lies at a depth of 0.0 Å for Sn, 1.4 Å for Zn and 1.5 Å for As", "note": "The lattice lengths are the unstrained crystal's, and the bare levels the strained film's.", "hse06_gap_eV": 0.64, "r2scan_rvv10_gap_without_spin_orbit_coupling_eV": 0.35, "spin_orbit_coupling_included": true, "bare_ionisation_energy_eV": 4.49, "bare_electron_affinity_eV": 3.84}, "fit": "1 cell of ZnSnAs₂(100) on 1 of TlAsS₂(001), with [010] along [100], in 69.4 Å² and 128 atoms; the film is strained by +4.4% and −3.0% in the plane and −0.4% along its normal", "values": {"valence_offset_eV": 1.35, "conduction_offset_eV": -0.17, "work_of_separation_J_per_m2": 0.4, "shortest_distance_across_A": 2.55, "interface_dipole_eV": 0.59, "alignment": "straddling (type I), with the lower conduction edge in ZnSnAs₂ and the higher valence edge in ZnSnAs₂"}, "standard_errors": {"work_of_separation_J_per_m2": 0.05, "valence_offset_eV": 0.52, "conduction_offset_eV": 0.52, "interface_dipole_eV": 0.25, "shortest_distance_across_A": 0.02}, "definitions": {"valence_offset_eV": "The film's valence edge less the substrate's.", "conduction_offset_eV": "The film's conduction edge less the substrate's.", "work_of_separation_J_per_m2": "The energy to part the interface into two relaxed slabs, with the film still strained.", "shortest_distance_across_A": "The shortest distance between an atom of the substrate and one of the film.", "interface_dipole_eV": "How far joining raises the film's levels against the substrate's, from where a common vacuum level puts them.", "standard_errors": "Rough allowances for tied endings, a field in a slab, charge in r²SCAN's bands or a semimetal's gap on the k-mesh. They aren't statistical, and leave out the method's own error."}, "search": ["the learned potential PET-MAD, with D3's dispersion, relaxed 64 placings of 2 pairs of endings, and has a work of separation of 0.44 J/m² for this one", "TlAsS₂ ends, before relaxing and in one cell of its face, in Tl, TlS at 0.7 Å, AsS at 1.1 Å, S₂ at 1.5 Å", "ZnSnAs₂ ends, before relaxing and in one cell of its face, in ZnSn, As₄ at 1.5 Å, Zn₂Sn₂ at 2.9 Å (the cut goes through a plane of Zn₂Sn₂, and leaves it partly filled, with ZnSn)"], "other_endings": ["in the same DFT with ZnSnAs₂ ending in As₂, Zn₂Sn₂ at 1.6 Å, As₄ at 3.1 Å (the cut goes through a plane of As₄, and leaves it partly filled, with As₂), which ranks 0.02 J/m² behind: valence offset +0.30 eV, conduction offset −1.21 eV, dipole +0.08 eV and work of separation 0.31 J/m², with a bare ionisation energy of 5.03 eV for ZnSnAs₂ and As–As nearest across (its joined cell's furthest atom, of As, moved 1.02 Å)", "another pair of endings ties with the first, in this ranking or in the potential's alone, so its values could have come first"], "bonding": "shortest distance across 2.55 Å (Sn–S, the film's atom first); contacts within 1.17 times their covalent radii and 0.7 Å of both atoms' shortest: Sn–S 1.4 per nm² at 2.55 Å", "structure": {"cell_A": [[6.108, 0.0, 0.0], [0.0, 11.357, 0.0], [0.0, 0.0, 60.48]], "symbols": "Tl Tl S As S S S As As S S S As S Tl Tl Tl Tl S As S S S As As S S S As S Tl Tl Tl Tl S As S S S As As S S S As S Tl Tl Tl Tl S As S S S As As S S S As S Tl Tl Zn Sn As As As As Zn Zn Sn Sn As As As As Zn Zn Sn Sn As As As As Zn Zn Sn Sn As As As As Zn Zn Sn Sn As As As As Zn Zn Sn Sn As As As As Zn Zn Sn Sn As As As As Zn Zn Sn Sn As As As As Zn Sn", "substrate_atoms": 64, "positions_from_the_learned_potential_A": [[5.2, 9.48, 7.41], [1.96, 6.41, 7.81], [2.05, 9.42, 8.16], [3.11, 1.17, 8.36], [5.28, 0.84, 8.44], [3.02, 3.43, 8.75], [5.03, 6.23, 8.78], [5.27, 3.9, 8.96], [2.3, 9.61, 10.33], [2.51, 0.56, 10.54], [4.56, 9.1, 10.56], [2.26, 6.43, 10.81], [4.42, 6.8, 10.94], [5.53, 3.76, 11.13], [5.59, 0.82, 11.44], [2.36, 3.65, 11.99], [0.73, 7.81, 13.3], [3.48, 10.73, 13.88], [3.66, 7.8, 14.15], [4.82, 4.69, 14.29], [0.87, 5.04, 14.46], [4.65, 2.41, 14.67], [0.46, 10.92, 14.86], [0.77, 1.88, 15.01], [3.86, 7.56, 16.31], [4.17, 5.25, 16.46], [6.09, 8.09, 16.65], [3.76, 10.72, 16.85], [5.92, 10.36, 17.02], [0.97, 2.12, 17.17], [1.15, 5.05, 17.44], [3.9, 2.13, 18.01], [2.24, 9.23, 19.26], [5.0, 6.3, 19.84], [5.18, 9.23, 20.11], [0.23, 0.99, 20.25], [2.39, 0.64, 20.42], [0.06, 3.27, 20.63], [1.98, 6.11, 20.82], [2.29, 3.8, 20.97], [5.38, 9.48, 22.27], [5.69, 0.43, 22.42], [1.5, 8.95, 22.61], [5.27, 6.32, 22.81], [1.33, 6.67, 22.98], [2.49, 3.55, 23.13], [2.67, 0.62, 23.4], [5.42, 3.55, 23.97], [3.76, 7.58, 25.3], [0.5, 10.48, 25.71], [0.58, 7.61, 26.2], [1.72, 4.51, 26.32], [3.88, 4.81, 26.47], [1.54, 2.22, 26.63], [3.5, 10.7, 26.76], [3.8, 1.7, 26.93], [0.93, 7.41, 28.35], [1.08, 5.12, 28.51], [3.23, 7.81, 28.48], [1.16, 10.55, 29.19], [3.37, 10.04, 28.95], [4.0, 1.83, 29.08], [4.08, 4.86, 29.61], [0.83, 2.23, 29.77], [4.28, 7.76, 53.07], [4.26, 1.79, 52.93], [2.62, 6.1, 52.93], [5.97, 9.34, 52.93], [6.01, 3.54, 52.82], [2.46, 0.19, 52.81], [1.29, 1.94, 51.35], [4.35, 10.37, 51.36], [1.19, 7.72, 51.36], [4.28, 4.91, 51.26], [5.82, 0.56, 50.01], [2.64, 3.4, 49.85], [2.89, 9.07, 49.85], [5.86, 6.27, 49.68], [4.3, 7.67, 48.41], [1.25, 4.82, 48.41], [4.3, 1.99, 48.41], [1.25, 10.51, 48.41], [2.77, 6.25, 47.09], [5.71, 9.09, 46.95], [5.95, 3.41, 46.95], [2.78, 0.57, 46.81], [1.25, 1.99, 45.49], [4.3, 10.5, 45.49], [1.25, 7.66, 45.5], [4.3, 4.83, 45.5], [5.83, 0.57, 44.18], [2.65, 3.41, 44.04], [2.9, 9.08, 44.03], [5.83, 6.25, 43.9], [4.3, 7.67, 42.58], [1.25, 4.82, 42.58], [4.3, 1.99, 42.58], [1.25, 10.51, 42.58], [2.77, 6.25, 41.26], [5.71, 9.09, 41.12], [5.95, 3.41, 41.12], [2.78, 0.57, 40.98], [1.25, 1.99, 39.67], [4.3, 10.5, 39.67], [1.25, 7.66, 39.67], [4.3, 4.83, 39.67], [5.83, 0.57, 38.35], [2.65, 3.41, 38.21], [2.9, 9.08, 38.21], [5.83, 6.25, 38.07], [4.3, 7.67, 36.75], [1.25, 4.82, 36.75], [4.3, 1.99, 36.76], [1.25, 10.51, 36.76], [2.79, 6.23, 35.49], [5.68, 9.1, 35.31], [5.97, 3.41, 35.31], [2.77, 0.57, 35.16], [1.24, 1.98, 33.8], [4.29, 10.51, 33.82], [1.26, 7.66, 33.91], [4.27, 4.8, 33.86], [5.57, 0.81, 32.43], [2.91, 3.18, 32.32], [3.0, 8.89, 32.33], [5.68, 6.41, 32.26], [1.24, 4.78, 32.19], [1.15, 10.5, 31.7]], "relaxed_positions_A": [[5.2, 9.48, 7.41], [1.96, 6.41, 7.81], [2.05, 9.42, 8.16], [3.11, 1.17, 8.36], [5.28, 0.84, 8.44], [3.02, 3.43, 8.75], [5.03, 6.23, 8.78], [5.27, 3.9, 8.96], [2.3, 9.61, 10.33], [2.51, 0.56, 10.54], [4.56, 9.1, 10.56], [2.26, 6.43, 10.81], [4.42, 6.8, 10.94], [5.53, 3.76, 11.13], [5.59, 0.82, 11.44], [2.36, 3.65, 11.99], [0.73, 7.81, 13.3], [3.48, 10.73, 13.88], [3.66, 7.8, 14.15], [4.82, 4.69, 14.29], [0.87, 5.04, 14.46], [4.65, 2.41, 14.67], [0.46, 10.92, 14.86], [0.77, 1.88, 15.01], [3.86, 7.56, 16.31], [4.17, 5.25, 16.46], [6.09, 8.09, 16.65], [3.76, 10.72, 16.85], [5.92, 10.36, 17.02], [0.97, 2.12, 17.17], [1.15, 5.05, 17.44], [3.9, 2.13, 18.01], [2.24, 9.23, 19.26], [5.0, 6.3, 19.84], [5.18, 9.23, 20.11], [0.23, 0.99, 20.25], [2.39, 0.64, 20.42], [0.06, 3.27, 20.63], [1.98, 6.11, 20.82], [2.29, 3.8, 20.97], [5.38, 9.48, 22.27], [5.69, 0.43, 22.42], [1.5, 8.95, 22.61], [5.27, 6.32, 22.81], [1.33, 6.67, 22.98], [2.49, 3.55, 23.13], [2.67, 0.62, 23.4], [5.42, 3.55, 23.97], [3.75, 7.6, 25.29], [0.46, 10.53, 25.72], [0.57, 7.66, 26.18], [1.74, 4.53, 26.3], [3.91, 4.82, 26.44], [1.54, 2.23, 26.57], [3.47, 10.71, 26.71], [3.8, 1.7, 26.89], [0.93, 7.42, 28.33], [1.13, 5.12, 28.49], [3.23, 7.82, 28.46], [1.12, 10.55, 29.16], [3.33, 10.07, 28.93], [4.03, 1.82, 29.04], [4.12, 4.83, 29.6], [0.88, 2.22, 29.74], [4.27, 7.77, 53.08], [4.25, 1.8, 52.94], [2.61, 6.11, 52.94], [5.96, 9.35, 52.93], [6.0, 3.55, 52.83], [2.45, 0.2, 52.81], [1.28, 1.95, 51.35], [4.34, 10.38, 51.36], [1.18, 7.73, 51.37], [4.27, 4.92, 51.27], [5.81, 0.57, 50.02], [2.63, 3.41, 49.86], [2.88, 9.08, 49.85], [5.84, 6.28, 49.69], [4.29, 7.68, 48.41], [1.24, 4.83, 48.41], [4.29, 2.0, 48.41], [1.24, 10.52, 48.41], [2.76, 6.26, 47.09], [5.7, 9.1, 46.95], [5.94, 3.42, 46.95], [2.77, 0.58, 46.81], [1.24, 2.0, 45.5], [4.29, 10.51, 45.5], [1.24, 7.67, 45.5], [4.29, 4.84, 45.5], [5.82, 0.58, 44.18], [2.64, 3.42, 44.04], [2.89, 9.09, 44.04], [5.82, 6.26, 43.9], [4.29, 7.68, 42.58], [1.24, 4.83, 42.58], [4.29, 2.0, 42.59], [1.24, 10.52, 42.59], [2.76, 6.26, 41.27], [5.7, 9.1, 41.13], [5.94, 3.42, 41.12], [2.77, 0.58, 40.99], [1.24, 2.0, 39.67], [4.29, 10.51, 39.67], [1.24, 7.67, 39.67], [4.29, 4.84, 39.67], [5.82, 0.58, 38.35], [2.64, 3.42, 38.21], [2.89, 9.09, 38.21], [5.82, 6.26, 38.07], [4.29, 7.68, 36.76], [1.24, 4.83, 36.76], [4.29, 2.0, 36.76], [1.24, 10.52, 36.76], [2.79, 6.23, 35.48], [5.69, 9.11, 35.31], [5.95, 3.42, 35.3], [2.75, 0.58, 35.16], [1.21, 1.98, 33.8], [4.29, 10.52, 33.84], [1.26, 7.67, 33.92], [4.27, 4.82, 33.84], [5.54, 0.82, 32.38], [2.9, 3.18, 32.3], [3.0, 8.91, 32.31], [5.69, 6.44, 32.24], [1.24, 4.79, 32.1], [1.11, 10.49, 31.72]], "largest_force_eV_per_A": 0.023}, "notes_on_the_results": {"known_limit": "Our DFT code often warns that a k-mesh, which is shifted off Γ, lacks the crystal's symmetry. For 107 bulk crystals with that warning, the HSE06 gaps were within 0.1 eV of VASP's. Its effect on the slabs is untested. ", "warnings": ["ZnSnAs₂'s bare levels, and so the dipole, are those of its partly filled plane, and may be far from a real surface's. So may the line-up, where the crystals hardly bond.", "Alone, the slab of ZnSnAs₂ has rearranged, moving an atom of Sn by 1.4 Å. Its bare levels are that slab's, and the work is measured against it."]}, "run_times": ["structure search with the learned potential PET-MAD and D3 (128 atoms): 486 s on 16 vCPUs (AMD EPYC).", "r²SCAN+rVV10 potentials and edges of a bulk crystal in our DFT code, 2 runs (8 to 32 atoms): 6 to 12 s each on 16 vCPUs (AMD EPYC).", "HSE06 band edges of a bulk crystal in our DFT code (32 atoms): 22 s on 60 vCPUs (AMD EPYC).", "HSE06 band edges of a bulk crystal in our DFT code (8 atoms): 9 s on 16 vCPUs (AMD EPYC).", "r²SCAN+rVV10 relaxation of a slab in our DFT code, 5 runs (64 to 128 atoms): 84 to 437 s each on 16 vCPUs (AMD EPYC, Intel Xeon).", "r²SCAN+rVV10 single point of a slab in our DFT code, 5 runs (64 to 128 atoms): 33 to 155 s each on 16 vCPUs (AMD EPYC, Intel Xeon)."]}